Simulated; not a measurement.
{"reaction": "SiHCl3 + SiH3N(CH3)2 → SiCl3N(CH3)2 + SiH4", "what": "Exchange of ligands in the gas: H on Si changes places with N(CH3)2 on the Si of SiH3N(CH3)2.", "about": "One reaction of two uncharged molecules in the gas. The first is a precursor for atomic layer or chemical vapour deposition, a fragment of one or the product of its earlier exchanges, and the other a co-reactant, etchant, by-product or radical that it may meet. Such reactions run where doses overlap, and are only analogues of those on a surface. The reaction was listed by rule, so the same pair may react faster in another way, and its molecules may never have been made. Each is taken as a monomer, though some, such as BH3 and many of Al's, dimerise. Formulas show which atoms are joined, and no multiple bonds.", "method": {"program": "PySCF 2.15.1, in Gaussian basis sets with density fitting. Elements beyond Kr have scalar-relativistic core potentials, and lighter ones no relativity.", "search": "The learned potential OrbMol-v2 searched each molecule's shapes, conformers and spins. It sought the path from random guesses with the bonds half made, and by drawing the free molecules together, and followed each saddle down on both sides. Isomers of one complex are taken to interconvert freely.", "structures": "The lowest few forms of each molecule and the lowest path's saddles were relaxed in ωB97X-D3(BJ), in def2-TZVP with def2-SVP on C and H. So were that path's intermediates, and the reactants' complex and the deepest one where the potential binds them by over 34 kJ/mol, in one whole spin. That functional also gave the harmonic vibrations (by finite differences), the dipoles, the Mayer bond orders and the Hirshfeld charges, whose free atoms are spherical, spin-restricted Hartree–Fock ones.", "energies": "Single points on those structures in def2-TZVPD, with no counterpoise correction. ωB97M-V is the main method, and each molecule has the spin that is lowest in it. Open shells are unrestricted, and so is a singlet saddle, pair's complex or molecule with a partly filled d shell, where ωB97X-D3(BJ) finds that lower. Those states were tested for stability only in that functional, from which the others start. The d⁰ molecules of Cr, Ru and Os were tested too, unless a doubt says otherwise, but are taken as open shells only where all four functionals prefer that by 8 kJ/mol or more, since exact exchange favours it. Other singlet molecules are restricted and untested. r²SCAN has no exact exchange, and usually puts barriers too low. Spin–orbit coupling is left out, but for the levels of free O, OH and halogen atoms, which are from separate first-order PBE0 runs in our DFT code.", "CCSD(T)": "On restricted Hartree–Fock orbitals with a frozen core, in def2-TZVPP, plus MP2's change on going to def2-QZVPP. It isn't extrapolated to a complete basis. Transition metals' outer s and p shells, and the d shells of Ga to Br and In to I, are correlated in these valence bases with no counterpoise correction, which overbinds their saddles and complexes (by up to 26 kJ/mol, or 39%, in a few tests in MP2).", "thermal_terms": "Ideal gases at 1 bar, of rigid rotors with unscaled harmonic vibrations, each in one conformer. The entropy of modes under about 100 cm⁻¹ is damped by Grimme's formula. All the methods share these terms.", "rates": "Transition-state theory from the free reactants over each saddle, with Eckart's tunnelling. That is in series with their meeting, as hard spheres 5 Å across, and with the products' parting, by detailed balance with such a meeting (or for a single product, with its falling apart at kT/h). They're forward rates, in the limit of high pressure, with any complex in a steady state. An error of 10 kJ/mol changes one eightfold at 300 °C. The shared entropies' error can be tenfold too, and isn't in the spread."}, "known_errors": ["Against measurements on small molecules, ωB97M-V missed three of our five marks. Its reaction enthalpies are off by 7 kJ/mol on average (8%) in 27 cases with no transition metal, which passed, and by 20 (24%) in 14 with one, which missed. Its 16 rates of abstraction are off threefold on average, which passed. Its 12 other rates are off twentyfold, and their changes between like cases by 106%, which missed. The worst are its only two of transition metals: Ti(NMe2)4 with NH3 is ten million times too slow, for no known reason, and Fe(CO)4 with H2, which changes spin, 20,000 times too fast. Its 20 activation energies are off by 7 kJ/mol (42%), which missed. In that order CCSD(T), which lacks that Ti case, is off by 6%, 16%, elevenfold, eightfold and 21%. Four more cases have no calculated rate. Nearly all the rates are of silanes and germanes, and none is of Mo, W, Ru, Rh or Ir, nor of an exchange between centres, a silylation, an addition to an oxo or a transfer of O.", "In 47 random cases with a rate, most of them small, a separate search from other random starts gave one over ten times higher in 1 (2%), by 300,000 times, and over ten times lower in 2.", "DFT refines only the potential's lowest saddle for a stage, unless that fails. "], "molecules": {"SiHCl3": {"spin": "singlet", "reacting_bonds": ["Si–H 1.47 Å, order 0.94"], "charges_e": ["Si +0.35"], "dipole_D": 0.83, "symmetry_number": 3}, "SiH3N(CH3)2": {"spin": "singlet", "reacting_bonds": ["Si–N 1.72 Å, order 1.11"], "charges_e": ["Si +0.34"], "dipole_D": 1.06, "symmetry_number": 1}, "SiCl3N(CH3)2": {"spin": "singlet", "reacting_bonds": ["Si–N 1.68 Å, order 1.27"], "charges_e": ["Si +0.38"], "dipole_D": 2.63, "symmetry_number": 1}, "SiH4": {"spin": "singlet", "reacting_bonds": ["Si–H 1.48 Å, order 0.96"], "charges_e": ["Si +0.29"], "dipole_D": 0.0, "symmetry_number": 12}}, "reaction_enthalpy_at_298_K_kJ_mol": {"ωB97M-V": -33.1, "PW6B95-D3(BJ)": -31.6, "PBE0-D3(BJ)": -32.0, "r²SCAN-D4": -32.3, "CCSD(T)": -32.7, "range": "1.5 kJ/mol, 5% of their mean size", "signs": "agree"}, "of_which_zero_point_kJ_mol": -4.1, "reaction_entropy_at_298_K_J_mol_K": -22.0, "ωB97M-V_reaction_free_energy_at_1_bar_kJ_mol": {"100 °C": -24.4, "200 °C": -21.7, "300 °C": -18.9, "400 °C": -16.0}, "paths": [{"whole_spin": "singlet", "tries": 128, "path": "The lowest found. A lower one may exist.", "stages": [{"saddle_between": "the reactants' complex and the products' complex, by descents in DFT", "imaginary_mode_cm-1": "313i", "enthalpy_over_the_free_reactants_at_298_K_kJ_mol": {"ωB97M-V": 77.8, "PW6B95-D3(BJ)": 72.3, "PBE0-D3(BJ)": 66.6, "r²SCAN-D4": 72.0, "CCSD(T)": 82.1, "range": "15.5 kJ/mol, 21% of their mean size", "signs": "agree"}, "of_which_zero_point_kJ_mol": 7.8, "entropy_at_298_K_J_mol_K": -196.7, "parting": ["Si–H 1.74 Å, order 0.42", "Si–N 2.00 Å, order 0.55"], "forming": ["Si–N 1.81 Å, order 0.87", "Si–H 1.64 Å, order 0.53"], "other_bonds_between_the_two": ["Si–Si 2.78 Å, order 0.19"], "charge_on_the_first_reactants_atoms_e": -0.12, "structure_Å": "Cl 0.00 0.00 0.00; Si 0.68 1.84 -0.58; H -1.00 2.31 -0.63; Cl 2.73 1.41 -0.66; Cl 0.77 3.35 0.81; C 0.93 1.27 -3.32; H 0.66 0.26 -2.99; H 0.43 1.47 -4.28; H 2.02 1.33 -3.44; N 0.45 2.25 -2.33; C 0.98 3.60 -2.64; H 0.70 3.87 -3.67; H 2.08 3.61 -2.54; H 0.55 4.34 -1.95; Si -1.55 2.32 -2.18; H -1.79 0.89 -2.42; H -2.79 2.91 -1.58; H -1.53 3.08 -3.47"}]}], "rates": {"°C": [100, 200, 300, 400], "log10_rate_constant_cm3_per_molecule_and_s": {"ωB97M-V": [-27.6, -25.1, -23.5, -22.3], "PW6B95-D3(BJ)": [-26.8, -24.5, -23.0, -21.9], "PBE0-D3(BJ)": [-26.0, -23.9, -22.5, -21.5], "r²SCAN-D4": [-26.8, -24.5, -23.0, -21.9], "CCSD(T)": [-28.2, -25.6, -23.9, -22.7], "range": [2.2, 1.7, 1.4, 1.2]}, "ωB97M-V_log10_chance_per_collision": [-18.1, -15.7, -14.1, -13.0], "ωB97M-V_limited_at_300_°C_by": "a saddle", "ωB97M-V_tunnelling_factor_at_the_highest_saddle": [1.1, 1.0, 1.0, 1.0]}, "doubts": ["Some of these results are doubtful; see the notes after them."], "notes_on_the_results": {"doubts": ["On the potential the singlet saddle's descent towards the reactants stops in a strained form, about 30 kJ/mol over them. The way between the two wasn't sought, so the barrier may be higher."]}, "run_times": ["search over shapes, conformers and spins, with the learned potential OrbMol-v2, 4 runs (5 to 13 atoms): 13 to 25 s each on 4 vCPUs (AMD EPYC, Intel Xeon).", "ωB97X-D3(BJ) relaxations and vibrations, and single points in four functionals, in PySCF, 2 runs (5 to 13 atoms): 83 to 510 s each on 8 vCPUs (AMD EPYC, Intel Xeon).", "ωB97X-D3(BJ) relaxations and vibrations, and single points in four functionals, in PySCF, 2 runs (5 to 13 atoms): 24 to 245 s each on 4 vCPUs (AMD EPYC).", "search for a reaction's path, with the learned potential OrbMol-v2, 2 runs (18 atoms): 245 to 408 s each on 16 vCPUs (AMD EPYC, Intel Xeon).", "ωB97X-D3(BJ) saddle search and vibrations, and single points in four functionals, in PySCF (18 atoms): 3,472 s on 8 vCPUs (AMD EPYC).", "CCSD(T) in a triple-zeta basis, and MP2 in that and a quadruple-zeta one, in PySCF (18 atoms): 2,798 s on 32 vCPUs (AMD EPYC).", "CCSD(T) in a triple-zeta basis, and MP2 in that and a quadruple-zeta one, in PySCF, 2 runs (5 atoms): 38 to 143 s each on 4 vCPUs (AMD EPYC).", "CCSD(T) in a triple-zeta basis, and MP2 in that and a quadruple-zeta one, in PySCF (13 atoms): 349 s on 8 vCPUs (AMD EPYC).", "CCSD(T) in a triple-zeta basis, and MP2 in that and a quadruple-zeta one, in PySCF (13 atoms): 1,165 s on 16 vCPUs (AMD EPYC)."]}